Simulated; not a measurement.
{"property": "binding of a point defect to a dislocation", "host": "Cu", "host_structure": "fcc", "dislocation": "1/2⟨110⟩ 60° dislocation", "burgers_vector": "1/2⟨110⟩, 2.52 Å long", "line": "⟨110⟩", "glide_plane": "{111}", "defect": "Si in place of Cu", "series": ["Substitutes for Cu, and its vacancy, at the 1/2⟨110⟩ 60° dislocation in Cu, by defect", "Si in place of Cu at the dislocations of Cu, by dislocation", "Substitutional Si at the 1/2⟨110⟩ 60° dislocation in fcc elements, by host"], "definition": "The defect's energy in the perfect crystal less that at its best place found at the core, each over the same cell without it, so that a positive value means attraction. The defect is defined by the atoms added and removed, and may take any shape.", "cell": "A periodic cell of 630 atoms, 7.6 Å long along the line, has two straight dislocations of opposite sign. Each lies 22 Å from the nearest other, and the cell was strained to cancel its mean normal stresses across the line, which leaves shear stresses of up to 0.9 GPa. Like dislocations repeat every 38 Å on a glide plane, which makes a split or spread core narrower than a lone one. One dislocation takes the defect.", "method": "Plane-wave PAW DFT in our DFT code, at 0 K, with no vibrations or spin–orbit coupling. Every run has a cutoff of 330 eV (the middle of its fade, and below the program's default for many elements), with our DFT code's larger frozen core for Cu, and Gaussian smearing of 0.25 eV. PBEsol relaxed the structures, at its own lattice. The values in r²SCAN and RPBE are single points on those, scaled to each one's own volume. Each supercell's energy follows our DFT code's search for lower electronic states, magnetic ones included. The reference is a perfect supercell of 243 atoms with the same length along the line. Forces are under 0.02 eV/Å, with the atoms over 10 Å across the line from the defect held, on a 1×1×2 k-mesh that is shifted by a quarter step. Half-shifted meshes of 2×3×8 and 3×3×8 in the two cells, run from the same moments with no new search, change PBEsol's binding by -0.10 eV, which is added to each method's value. They also decide between places within 0.08 eV.", "search": "At the core the learned potential PET-MAD made 42 relaxations, from unlike sites and from random leaps. DFT relaxed 4 structures: the lowest of those and some sites picked for their strain or bonding. The perfect crystal was searched likewise, with 1 in DFT.", "known_errors": "This kind of calculation narrowly missed its check against measurements. r²SCAN gave 9 of 13 bindings within a factor of 1.5 (median error 18%), while H in Al, N in Fe, O in Ta and Ag in Al were 36 to 70% too weak. Differences between like cases had 13 of 16 signs right, but a median error of 53%, where 50% was allowed. That covers only the hosts Al, Fe, Ni, Cu, Ag, Ta and W. In a test with embedded-atom potentials, this cell bound a vacancy 15% more strongly in Al and 26% more strongly in Cu than a cell over twice as wide. In 5 DFT repeats, a line at least half as long again changed the binding by 0.015 eV (3%) on average. In 11 random cases, a search twice as wide and from another seed changed none by over 0.03 eV (3%). On nine bindings in Al, Cu, Mo and W, eight of them in smaller cells, r²SCAN in VASP differed by 0.012 eV (2%) on average, and by at most 0.035 eV (9%). On 27 in Al, Nb and Ta it differed by 0.029 eV (4%) on average, and most for Fe, whose moments differed too: by 0.12 eV (14%) in Ta, and by 0.23 eV in Nb, where our DFT code found no binding. In 58 tests of r²SCAN, PBEsol and RPBE on small cells, these settings gave forces within 0.5% of those at 600 eV with the default cores.", "binding_energy_eV": {"PBEsol": 0.14, "r²SCAN": 0.14, "RPBE": 0.13}, "agreement": "All find attraction. They span 0.01 eV, or 7% of their mean size.", "by_place": {"about": "PBEsol's binding at each unlike place that it relaxed, on the relaxations' mesh, plus the finer meshes' change of the best place's binding. So the other rows can be 0.1 eV off.", "columns": ["x from the core's middle (Å)", "y", "the clean site's volume (% over the crystal's)", "nearest atoms", "binding (eV)"], "rows": [[-3.4, -0.9, -2.9, "11 Cu at 2.38–2.54 Å", 0.14], [-1.3, -0.8, -2.4, "12 Cu at 2.38–2.91 Å", 0.14], [15.7, -0.4, -0.2, "12 Cu at 2.49–2.53 Å", 0.03, "between the dislocations"], [-3.2, 1.3, 5.9, "12 Cu at 2.42–2.88 Å", 0.02]]}, "structures_in_PBEsol": {"about": "Of the main states. Atoms are given in Å from the guest, with z along the line, and at the core y normal to {111}. The crystal's nearest neighbours are 2.52 Å apart. A Löwdin charge depends on its basis, and suits only a comparison of the two places.", "clean_core": {"atoms_unlike_the_crystal's_by_common_neighbour_analysis_in_2.52_ang_of_line": {"hcp": 6, "other": 5}}, "at_the_core": {"ang_from_the_core's_middle": 3.5, "side": "the extra half-plane's (compressed)", "clean_site's_Voronoi_volume_percent_over_the_crystal's": -2.9, "nearest_atoms": "11 Cu at 2.38–2.54 Å", "ang_off_its_site": 0.02, "host_atoms_that_moved_over_0.3_bonds": 0, "Lowdin_charge_e": -1.06, "moment_added_to_the_cell_muB": 0.0, "atoms": ["Si 0.00 0.00 0.00", "Cu -2.03 0.10 -1.24", "Cu 2.04 0.05 1.24", "Cu -2.03 0.09 1.26", "Cu 2.04 0.05 -1.26", "Cu 0.12 2.10 -1.20", "Cu 0.65 -2.06 1.19", "Cu 0.12 2.11 1.30", "Cu -1.45 -2.02 -0.05", "Cu 0.00 0.01 -2.52", "Cu 0.00 0.00 2.53", "Cu 0.66 -2.07 -1.32", "Cu -2.25 2.22 0.05", "Cu 2.48 2.15 0.05", "Cu 2.77 -2.05 -0.09", "Cu -1.46 -2.04 2.48", "Cu -1.46 -2.04 -2.58"]}, "in_the_perfect_crystal": {"nearest_atoms": "12 Cu at 2.51–2.52 Å", "ang_off_its_site": 0.0, "host_atoms_that_moved_over_0.3_bonds": 0, "Lowdin_charge_e": -1.06, "moment_added_to_the_cell_muB": 0.0, "atoms": ["Si 0.00 0.00 0.00", "Cu 0.73 -2.05 -1.25", "Cu -0.73 2.05 1.25", "Cu -2.18 0.00 1.26", "Cu 2.18 0.00 -1.26", "Cu -2.18 0.00 -1.26", "Cu 0.72 -2.05 1.26", "Cu 2.18 0.00 1.26", "Cu -0.72 2.05 -1.26", "Cu -1.45 -2.05 0.00", "Cu 1.45 2.05 0.00", "Cu 0.00 0.00 -2.52", "Cu 0.00 0.00 2.52", "Cu 1.46 2.07 2.53", "Cu -1.46 -2.07 -2.53", "Cu -2.93 2.07 0.00", "Cu -1.46 -2.07 2.53", "Cu 1.46 2.07 -2.53", "Cu 2.93 -2.07 0.00"]}}, "run_times": ["PBEsol relaxation of the host alone in the dipole's cell, with a search for lower electronic states, in our DFT code (630 atoms): 127 s on one H100.", "a search of a defect's sites and shapes, with the learned potential PET-MAD, 2 runs (243 to 630 atoms): 98 to 103 s each on 16 vCPUs (AMD EPYC, Intel Xeon).", "PBEsol relaxation of the defect in the dipole's cell, with a search for lower electronic states, in our DFT code, 3 runs (630 atoms): 110 to 118 s each on one H200.", "PBEsol relaxation of the defect in the dipole's cell, with a search for lower electronic states, in our DFT code (630 atoms): 125 s on one H100.", "PBEsol single point of the host alone in the dipole's cell, on a finer mesh, in our DFT code (630 atoms): 132 s on one H100.", "PBEsol single point of the defect in the dipole's cell, on a finer mesh, in our DFT code, 2 runs (630 atoms): 92 to 96 s each on one H200.", "r²SCAN single point of the defect in the dipole's cell, with a search for lower electronic states, in our DFT code (630 atoms): 176 s on one H200.", "r²SCAN single point of the host alone in the dipole's cell, with a search for lower electronic states, in our DFT code (630 atoms): 168 s on one H200.", "RPBE single point of the defect in the dipole's cell, with a search for lower electronic states, in our DFT code (630 atoms): 103 s on one H200.", "RPBE single point of the host alone in the dipole's cell, with a search for lower electronic states, in our DFT code (630 atoms): 108 s on one H200.", "PBEsol relaxation of the host alone in the perfect supercell, with a search for lower electronic states, in our DFT code (243 atoms): 452 s on 16 vCPUs (AMD EPYC).", "PBEsol relaxation of the defect in the perfect supercell, with a search for lower electronic states, in our DFT code (243 atoms): 473 s on 16 vCPUs (AMD EPYC).", "PBEsol single point of the host alone in the perfect supercell, on a finer mesh, in our DFT code (243 atoms): 25 s on one H100.", "PBEsol single point of the defect in the perfect supercell, on a finer mesh, in our DFT code (243 atoms): 20 s on one H200.", "r²SCAN single point of the defect in the perfect supercell, with a search for lower electronic states, in our DFT code (243 atoms): 794 s on 16 vCPUs (AMD EPYC).", "r²SCAN single point of the host alone in the perfect supercell, with a search for lower electronic states, in our DFT code (243 atoms): 711 s on 16 vCPUs (AMD EPYC).", "RPBE single point of the defect in the perfect supercell, with a search for lower electronic states, in our DFT code (243 atoms): 644 s on 16 vCPUs (AMD EPYC).", "RPBE single point of the host alone in the perfect supercell, with a search for lower electronic states, in our DFT code (243 atoms): 420 s on 16 vCPUs (AMD EPYC)."]}